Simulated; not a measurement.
{"formula": "La2GdB10O19", "space_group": "C2", "property": "magnetic ordering temperature, exchange couplings and magnons", "method": {"name": "r²SCAN fit to collinear orders' energies, with a classical Monte Carlo", "program": "The DFT code and UppASD 6.0.2", "known_error": "Our tests had too few crystals with such spins to give its error."}, "notes": ["These values belong to the calculated collinear order, which may well not be the real one, and another order would have others.", "The couplings are from the energies of collinear orders, with the relaxed crystal held. 10 runs were made, in cells of up to 64 atoms. The k-meshes have 16 to 18 points.", "The Curie–Weiss temperature is much rougher than an ordering temperature, and can have the wrong sign where couplings compete.", "With the same couplings, quantum spins S would have mean-field and Curie–Weiss temperatures (S + 1)/S times as large as these classical ones.", "The model leaves out the spins' dipolar energy, which matters where they order at a few kelvin.", "The remaining notes are on the crystal's structure and ground state.", "The gap in r²SCAN is typically 20 to 30% too narrow, by our tests.", "r²SCAN can choose the wrong magnetic order, or give one to a crystal that really has none."], "caution": "Some of these results are doubtful; see the notes after them.", "values": {"curie_temperature_K": null}, "structure": {"cell": {"a": 10.925, "b": 6.594, "c": 9.145, "beta": 92.23}, "sites": [["La", "4c", 0.1599, 0, 0.6386], ["Gd", "2a", 0, 0.1911, 0], ["B", "4c", 0.0325, 0.6761, 0.3813], ["B", "4c", 0.0721, 0.3119, 0.3774], ["B", "4c", 0.1124, 0.4489, 0.7641], ["B", "4c", 0.1732, 0.9835, 0.3007], ["B", "4c", 0.2282, 0.9829, 0.0342], ["O", "2b", 0, 0.2403, 0.5], ["O", "4c", 0.0119, 0.2975, 0.7552], ["O", "4c", 0.0751, 0.8806, 0.3788], ["O", "4c", 0.0714, 0.6477, 0.714], ["O", "4c", 0.1187, 0.5188, 0.3898], ["O", "4c", 0.1417, 0.0025, 0.1425], ["O", "4c", 0.1499, 0.4527, 0.9257], ["O", "4c", 0.1815, 0.1864, 0.3679], ["O", "4c", 0.1803, 0.0102, 0.8984], ["O", "4c", 0.214, 0.3723, 0.6814]], "relaxed_in": "r²SCAN", "starting_structure": "a guess, made by putting other elements into another crystal's structure, and relaxing or resizing it with learned potentials"}, "ground_state": {"method": "r²SCAN", "program": "dft", "energy_above_hull_meV_per_atom": 42, "magnetic_order": "ferromagnetic", "kind_of_order_is_decided_in_this_method": false}, "notes_on_the_results": {"notes": ["The fit is too poor for any of the figures below to be given as a value. Such a misfit comes from couplings of more than two spins, from orbitals that are filled differently in different orders, or from longer couplings than could be fitted.", "They are fitted to E = −Σ J e·e over pairs of unit vectors, so a positive J favours parallel spins. There are 3 couplings, out to 9.1 Å, which take in those of longer bonds. Of the couplings, 2 are too small to tell from none, and taken as none. The fit misses the energies by 150 meV per spin, where those energies span 510 meV per spin. The spins are Gd 6.0 μB, by the orders' net moments.", "The chief couplings in meV, each with the first atom's number of such neighbours: Gd–Gd +170.3 (2 at 9.14 Å).", "All of one atom's couplings add up to: Gd +341 meV.", "In the model this order is stable against every small turn, so no spiral, canting or other order lies lower.", "In a classical Monte Carlo (UppASD) it orders at 40 K, against 1320 K in mean field. Its couplings of over a twentieth of the strongest join the spins only into chains. The Monte Carlo's figure then rests on what little holds the order together, and on the shape of the sample that was simulated, so it isn't given as a value. Whether and where the real crystal orders would also depend on quantum fluctuations and on the anisotropy, which is left out. The Curie–Weiss temperature is +1320 K for these classical spins.", "Magnons, by UppASD's linear spin-wave theory without anisotropy: their band is 227 meV wide, and the long waves depend too much on distant couplings to be settled.", "The remaining notes are on the crystal's structure and ground state.", "The crystal's relaxation moved far from the starting structure.", "The magnetic order is undecided, since the lowest states are too close to rank with confidence."]}, "run_times": {"this_property": ["r²SCAN single point, 10 runs (64 atoms, spin-polarised): from 21 s to 42 s (both of those: 16 k-points) on 16 vCPUs (Intel Xeon), summing to 5.2 min.", "UppASD, classical Heisenberg Monte Carlo temperature scan with the model's ground state and spin waves (1 spin and 1 coupling per cell, supercells of some thousands of spins): 22 s on 16 vCPUs (Intel Xeon).", "Together these used 89 vCPU-minutes."]}}